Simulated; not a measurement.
{"title": "Ordered monolayers of R–SiMe₂(NMe₂) (R = dodecyl) on α-cristobalite SiO₂(101) with 4.9 single silanols per nm²", "method": "Plane-wave PAW DFT in VASP 6.6.1, at 0 K with no vibrations. rev-vdW-DF2 relaxed the structures, and r²SCAN+rVV10, optB88-vdW and BEEF-vdW are single points on those. The three vdW-DFs use VASP's recommended PAW datasets at 500 eV, and r²SCAN+rVV10 harder ones at 600 eV. The single points have real-space projectors, a dipole correction and on a metal a finer mesh of k-points than the relaxations. Smearing is Gaussian, of 0.15 eV on a metal and otherwise 0.03, and energies are extrapolated to none. At each density, rigid molecules with extended chains were packed from random starts, the learned potential PET-MAD-S with D3 relaxed and varied the best of those, and DFT relaxed the lowest few. The free molecule is the lowest of up to four conformers, with its chain extended.", "known_errors": "This kind of calculation missed our marks against measured monolayers, each of which was compared at its measured density, or else at the one with the lowest energy per molecule. For 33 layers the change of work function was off by 0.5 to 0.6 eV (69 to 87%, by the functional), mostly too negative, which is about as poor as guessing one value. Only 8 of those were measured from a clean face, and there rev-vdW-DF2 was off by 0.4 eV (56%). The tilts of 22 were off by 23° (109%), mostly too large. The thicknesses of 13 were off by 18%, and the densities of 18 by 19%, both mostly too small. The energies are unchecked. A second, harder search of 55 random layers found a packing over 0.1 eV lower for 3 of them, by up to 0.3 eV (16%). It moved their changes of work function, which depend strongly on the packing, by about 0.14 eV (12%) on average, and by up to 1.6 eV. Finer k-points moved 16 layers' energies by at most 0.02 eV (0.3% on average). The layer is a perfect crystal with at most three molecules in its cell, on a flat face. So small a cell can space the heads unevenly, which overstates a layer's crowding. A real layer has disordered chains, domains and pinholes, and may rebuild the face, as thiolates do on Cu, Ag and Au by binding adatoms. The search started from the stated form of the head, with acidic protons free to move, so another form may be lower. No barrier to forming the layer, or to its falling apart, was calculated. The energies leave out the entropy that a gas loses on binding, and any solvent, so they don't by themselves say which density forms. ", "face": {"name": "α-cristobalite SiO₂(101) with 4.9 single silanols per nm²", "made": "The slab was cut from the bulk crystal, with two sheets of tetrahedra. Its lowest layers are held at the bulk's places, and their cut bonds are capped with H. Its top was annealed with the learned potential PET-MAD-S 1.6, and r²SCAN+rVV10 then chose among several forms. It keeps the lattice constants of r²SCAN+rVV10, and was relaxed again in each layer's own cell."}, "molecule": {"formula": "C₁₆H₃₇NSi", "smiles": "CN(C)[Si](C)(C)CCCCCCCCCCCC", "R": "dodecyl"}, "equation": "O–H* + R–SiMe₂(NMe₂) → O–SiMe₂R* + HNMe₂", "notation": "* marks what is on the face, and a negative energy is downhill from the clean face and the gas. A tilt is from the face's normal, and the thickness runs from the clean face's highest atom to each molecule's highest, both other than H, and is averaged over the cell's molecules. The change of work function is that of the vacuum level over the face, against that under the slab. It leaves out band bending.", "layers": [{"molecules_per_nm²": 2.45, "area_per_molecule_Å²": 40.8, "molecules_in_the_cell": 2, "k_points": "2×2", "energy_of_the_equation_per_molecule_eV": {"rev-vdW-DF2": -1.53, "r²SCAN+rVV10": -1.59, "optB88-vdW": -2.05, "BEEF-vdW": -1.5}, "energy_per_area_in_rev-vdW-DF2_eV_per_nm²": -3.8, "change_of_work_function_eV": {"rev-vdW-DF2": -0.63, "r²SCAN+rVV10": -0.62, "optB88-vdW": -0.63, "BEEF-vdW": -0.63}, "tilt_of_each_tail_degrees": [63, 62], "thickness_Å": 9.4, "gauche_bonds_within_the_cell's_tails": 0, "each_molecule's_bonds_to_the_face_Å": ["Si–O 1.69", "Si–O 1.69"], "packings_relaxed_with_the_potential": 80, "DFT's_other_packings_above_it_eV_per_molecule": [0.0, 0.01]}], "structure_of_one_layer": {"molecules_per_nm²": 2.45, "cell_Å": [[7.455, -6.346, 0.0], [5.402, 6.346, 0.0], [0.0, 0.0, 48.0]], "atoms_Å": ["O 9.59 -2.07 2.33 held", "Si 10.32 -0.63 2.35 held", "H 10.81 -0.36 1.00 held", "O 9.27 0.52 2.77 held", "Si 5.98 -2.88 2.84 held", "H 5.46 -2.99 1.47 held", "O 7.45 -3.53 2.90 held", "O 6.11 -1.33 3.29 held", "Si 8.96 -3.16 3.35 held", "O 11.53 -0.60 3.41 held", "Si 9.10 1.71 3.87", "O 5.01 -3.67 3.90", "O 9.03 -2.52 4.84", "O 8.89 1.09 5.36", "O 7.78 -4.34 6.28", "Si 8.48 -2.87 6.33", "O 7.37 -1.77 6.76", "Si 9.56 1.16 6.84", "O 11.05 0.51 6.83", "O 4.30 -3.64 7.34", "Si 7.14 -5.40 7.35", "O 9.69 -2.81 7.42", "Si 7.25 -0.54 7.83", "O 8.63 0.31 7.87", "O 7.14 -4.81 8.87", "H 6.97 -3.86 9.02", "O 6.96 -1.16 9.33", "H 6.05 -1.06 9.66", "O 5.86 1.10 2.33 held", "Si 6.59 2.54 2.35 held", "H 7.08 2.81 1.00 held", "O 5.54 3.69 2.77 held", "Si 2.25 0.29 2.84 held", "H 1.73 0.18 1.47 held", "O 3.73 -0.36 2.90 held", "O 2.38 1.84 3.29 held", "Si 5.23 0.02 3.35 held", "O 7.81 2.58 3.41 held", "Si 5.38 4.89 3.87", "O 1.29 -0.50 3.90", "O 5.20 0.65 4.86", "O 5.19 4.28 5.36", "O 4.09 -1.18 6.39", "Si 4.73 0.32 6.38", "O 3.64 1.39 6.95", "Si 5.84 4.39 6.85", "O 7.32 3.72 6.90", "O 0.58 -0.41 7.36", "Si 3.43 -2.26 7.41", "O 6.02 0.42 7.38", "Si 3.52 2.67 7.95", "O 4.87 3.58 7.86", "O 3.48 -1.69 8.93", "O 3.33 2.29 9.51", "Si 3.02 3.30 10.83", "C 3.21 5.09 10.31", "C 1.28 2.98 11.43", "C 4.20 3.06 12.27", "C 4.12 1.84 13.22", "C 5.31 0.89 13.11", "C 5.31 -0.20 14.18", "C 6.62 -0.98 14.26", "C 6.66 -2.01 15.40", "C 8.00 -2.74 15.50", "C 8.06 -3.78 16.62", "C 9.40 -4.52 16.66", "C 9.50 -5.58 17.76", "C 10.82 -6.36 17.72", "C 10.95 -7.41 18.81", "H 2.65 5.33 9.39", "H 2.79 5.74 11.11", "H 4.26 5.38 10.16", "H 1.16 3.41 12.44", "H 0.54 3.48 10.78", "H 1.04 1.91 11.48", "H 5.24 3.21 11.93", "H 3.97 3.98 12.85", "H 3.18 1.28 13.07", "H 4.08 2.20 14.27", "H 5.35 0.44 12.10", "H 6.24 1.48 13.21", "H 4.47 -0.89 14.02", "H 5.13 0.28 15.17", "H 7.46 -0.27 14.39", "H 6.81 -1.49 13.29", "H 5.84 -2.74 15.26", "H 6.45 -1.49 16.36", "H 8.81 -2.01 15.65", "H 8.21 -3.25 14.54", "H 7.24 -4.52 16.49", "H 7.88 -3.29 17.60", "H 10.21 -3.79 16.79", "H 9.57 -5.00 15.68", "H 8.66 -6.29 17.67", "H 9.39 -5.10 18.75", "H 11.66 -5.64 17.79", "H 10.92 -6.84 16.73", "H 10.13 -8.14 18.76", "H 10.91 -6.95 19.82", "H 11.90 -7.97 18.74", "Si 3.00 -2.32 10.42", "C 1.89 -3.79 10.16", "C 2.19 -0.90 11.31", "C 4.57 -2.94 11.26", "C 4.37 -3.90 12.44", "C 5.68 -4.59 12.83", "C 5.58 -5.63 13.94", "C 6.90 -6.37 14.13", "C 6.90 -7.45 15.21", "C 8.21 -8.25 15.23", "C 8.28 -9.32 16.32", "C 9.59 -10.12 16.27", "C 9.69 -11.18 17.37", "C 10.99 -11.98 17.30", "C 11.11 -13.04 18.40", "H 0.99 -3.56 9.57", "H 2.45 -4.59 9.64", "H 1.56 -4.21 11.13", "H 2.84 -0.01 11.26", "H 1.23 -0.63 10.83", "H 1.99 -1.13 12.37", "H 5.13 -3.48 10.47", "H 5.22 -2.09 11.57", "H 3.63 -4.68 12.18", "H 3.95 -3.36 13.32", "H 6.09 -5.07 11.92", "H 6.42 -3.82 13.12", "H 4.78 -6.37 13.69", "H 5.27 -5.16 14.88", "H 7.70 -5.64 14.35", "H 7.19 -6.83 13.16", "H 6.05 -8.14 15.05", "H 6.73 -6.99 16.20", "H 9.06 -7.55 15.34", "H 8.34 -8.73 14.24", "H 7.42 -10.01 16.22", "H 8.17 -8.84 17.31", "H 10.45 -9.42 16.35", "H 9.68 -10.60 15.28", "H 8.83 -11.87 17.29", "H 9.61 -10.70 18.36", "H 11.85 -11.29 17.36", "H 11.06 -12.47 16.31", "H 10.25 -13.74 18.37", "H 11.11 -12.57 19.40", "H 12.03 -13.63 18.30"]}, "run_times": ["rev-vdW-DF2 relaxation of a molecule in VASP, with the learned potential PET-MAD-S choosing the steps, 4 runs (55 atoms): 516 to 1,080 s each on 32 vCPUs (AMD EPYC).", "single points of a molecule in VASP, in rev-vdW-DF2, optB88-vdW, BEEF-vdW (55 atoms): 659 s on 32 vCPUs (AMD EPYC).", "single points of a molecule in VASP, in r²SCAN+rVV10 (55 atoms): 802 s on 32 vCPUs (Intel Xeon).", "rev-vdW-DF2 relaxation of a molecule in VASP, with the learned potential PET-MAD-S choosing the steps (10 atoms): 458 s on 8 vCPUs (AMD EPYC).", "single points of a molecule in VASP, in rev-vdW-DF2, optB88-vdW, BEEF-vdW (10 atoms): 708 s on 8 vCPUs (AMD EPYC).", "single points of a molecule in VASP, in r²SCAN+rVV10 (10 atoms): 599 s on 8 vCPUs (AMD EPYC).", "search over packings with the learned potential PET-MAD-S and D3 (146 atoms): 1,479 s on 32 vCPUs (AMD EPYC).", "rev-vdW-DF2 relaxation in VASP, with the learned potential PET-MAD-S choosing the steps, 6 runs (56 to 146 atoms): 853 to 5,904 s each on 32 vCPUs (AMD EPYC, Intel Xeon).", "single points in VASP, in rev-vdW-DF2, optB88-vdW, BEEF-vdW, 2 runs (56 to 146 atoms): 751 to 878 s each on 32 vCPUs (AMD EPYC).", "single points in VASP, in r²SCAN+rVV10, 2 runs (56 to 146 atoms): 702 to 1,347 s each on 32 vCPUs (AMD EPYC).", "single points in VASP, in rev-vdW-DF2, with spin (146 atoms): 797 s on 32 vCPUs (AMD EPYC)."]}